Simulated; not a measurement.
{"formula": "Ba3Sr2Ti5O15", "space_group": "C2/m", "property": "relaxed structure and ground state", "method": {"name": "r²SCAN+D3", "program": "dft", "in_general": "The crystal is relaxed with density functional theory in a plane-wave PAW code, using r²SCAN+D3, with spin. That is r²SCAN, a meta-GGA functional, with the D3(BJ) correction for dispersion forces. DFT starts from a learned potential's guess (PET-MAD or PET-OMat) where that lies near the starting structure, and from the starting structure too where the guess goes far. A few collinear magnetic orders are tried wherever a moment survives, and the relaxation keeps the starting symmetry unless such an order lowers it. All this is at 0 K, for perfectly ordered crystals, without zero-point energy, spin–orbit coupling or a Hubbard U. D3 adds an attraction between pairs of atoms, whose strength goes by their elements and their numbers of neighbours. It is used with Becke–Johnson damping and without its three-body term. D4 has one, but its pair terms differ too, since they depend on charges and have other fitted numbers. In the binding between layers, chains or molecules, that difference outweighed the triples in about half of 38 crystals that we compared. For some elements the pairs' strength can change abruptly with the number of neighbours, which put steps of up to 75 meV per atom in the energies of their measured crystals as we scaled the cells. Such steps turned up with Cr, Mn, Fe, Co, Ni, Ge, Mo, Tc, Ru, Pd, In, Sn, W, Re, Tl and Pb, though seldom with some of them.", "caveats": ["The real crystal has Ba and Sr at random. This is an ordered model of it, in a supercell of five formula units, which isn't cubic."]}, "values": {"volume_Å3_per_atom": 12.3, "density_g_per_cm3": 5.76, "formation_energy_eV_per_atom": -3.468, "band_gap_eV": 2.22, "least_direct_gap_eV": 2.34, "magnetic_order": "none"}, "structure": {"cell": {"a": 16.739, "b": 5.585, "c": 6.84, "beta": 105.8}, "sites": [["Ba", "2a", 0, 0, 0], ["Ba", "4i", 0.4002, 0, 0.6016], ["Sr", "4i", 0.1997, 0, 0.8005], ["Ti", "2c", 0, 0, 0.5], ["Ti", "4i", 0.2011, 0, 0.2999], ["Ti", "4i", 0.3978, 0, 0.0995], ["O", "2b", 0, 0.5, 0], ["O", "4f", 0.25, 0.25, 0.5], ["O", "4i", 0.1006, 0, 0.3998], ["O", "4i", 0.2993, 0, 0.1987], ["O", "8j", 0.0523, 0.2475, 0.7003], ["O", "8j", 0.1533, 0.2504, 0.0972]], "relaxed_in": "r²SCAN+D3", "starting_structure": "a guess, made by putting Sr on some of the Ba sites of a supercell of BaTiO3", "before_relaxation": {"space_group": "C2/m", "cell": {"a": 16.793, "b": 5.598, "c": 6.856, "beta": 105.79}, "sites": [["Ba", "2a", 0, 0, 0], ["Ba", "4i", 0.4, 0, 0.6], ["Sr", "4i", 0.2, 0, 0.8], ["Ti", "2c", 0, 0, 0.5], ["Ti", "4i", 0.2, 0, 0.3], ["Ti", "4i", 0.4, 0, 0.1], ["O", "2b", 0, 0.5, 0], ["O", "4f", 0.25, 0.25, 0.5], ["O", "4i", 0.1, 0, 0.4], ["O", "4i", 0.3, 0, 0.2], ["O", "8j", 0.05, 0.25, 0.7], ["O", "8j", 0.15, 0.25, 0.1]]}}, "notes_on_the_results": {"notes": ["Relaxed Ba₃Sr₂Ti₅O₁₅: space group C2/m, 25 atoms in the primitive cell, 12.30 Å³ per atom, 5.76 g/cm³", "Neighbours: Ba1 and Ba2 have 12 O at 2.78 to 2.84 Å [BaO₁₂ cuboctahedron]. Sr has 12 O at 2.75 to 2.80 Å [SrO₁₂ cuboctahedron]. Ti1, Ti2 and Ti3 have 6 O at 1.95 to 2.01 Å [TiO₆ octahedron]. O1 has 2 Ti at 2.01 Å (180° apart) and 4 Ba (2 at 2.78 and 2 at 2.79 Å). O2 and O6 have 2 Ti at 1.96 to 1.98 Å (178 to 180° apart), 2 Ba at 2.79 to 2.84 Å and 2 Sr at 2.75 to 2.80 Å. O3 and O5 have 2 Ti at 1.97 to 1.98 Å (179 to 180° apart), 1 Sr at 2.75 to 2.79 Å and 3 Ba at 2.79 to 2.83 Å. O4 has 2 Ti at 1.95 Å (180° apart), 3 Sr (1 at 2.78 and 2 at 2.79 Å) and 1 Ba at 2.81 Å. The shortest Sr–Ti distance is 3.39 Å, Ba–Ti 3.41 Å, Ti–Ti 3.90 Å, Ba–Sr 3.94 Å, Ba–Ba 3.94 Å and Sr–Sr 3.95 Å.", "Formation energy: −3.468 eV per atom, from bcc Ba (space group Im-3m), fcc Sr (space group Fm-3m, ferromagnetic in r²SCAN+D3, unlike the real metal; the moments lower it by about 8 meV per atom), ω-Ti (space group P6/mmm; r²SCAN+D3 puts this form 22 meV per atom lower than hcp Ti) and O₂ molecules.", "Magnetism: no moments survive from a start with parallel spins.", "Band gap (r²SCAN+D3): 2.22 eV, indirect, from the zone-boundary point k = (1, 0, −0.5) to Γ. The least direct gap is 2.34 eV, at a point near k = (0.1, 0.06, 0.11). Here k is in the reciprocal axes of the conventional cell."]}, "run_times": {"this_calculation": ["The learned potential PET-MAD, first guess at the structure, which DFT may not use (25 atoms): 16 s on 4 vCPUs (AMD EPYC).", "r²SCAN+D3 single point, 2 runs (25 atoms): 8 s (36 k-points, spin-polarised) and 14 s (147 k-points) on 16 vCPUs (AMD EPYC).", "r²SCAN+D3 relaxation (25 atoms, 36 k-points, 5 steps): 8 s on 16 vCPUs (AMD EPYC).", "r²SCAN+D3 single point with band energies, 3 runs (25 atoms, 36 k-points): from 6 s (bands at 35 k-points) to 10 s (bands at 72 k-points) on 16 vCPUs (AMD EPYC), summing to 25 s.", "r²SCAN+D3 single point with band energies (25 atoms, 36 k-points, bands at 10 k-points): 19 s on 4 vCPUs (Intel Xeon).", "s-dftd3, D3 dispersion energies at several volumes (25 atoms): 1 s on 4 vCPUs (AMD EPYC).", "Together these used 17 vCPU-minutes."]}}